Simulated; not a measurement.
{"formula": "ScV2Ru5B2", "space_group": "Cmmm", "property": "plasma frequency and Fermi velocity", "method": {"name": "r²SCAN", "program": "The DFT code and BoltzTraP2 26.3.1", "known_error": "In our tests on 28 metals, its plasma frequencies missed the measured ones by 13% in the median and were mostly too high, most of all in the magnets Fe and FeSn, at 1.7 and 2.6 times the measured."}, "notes": ["BoltzTraP2 interpolated the bands from 912 irreducible k-points. The sums over the Fermi surface are at 300 K, without spin–orbit coupling. The plasma frequency is Drude's, unscreened. All electrons are taken to have one mean free path λ, which isn't calculated. Correlations that make electrons heavier are left out.", "These are the figures of the magnetic order that is given, and can change much with that order."], "caution": "The crystal's structure or ground state is in some doubt; see the notes after the results.", "structure": {"cell": {"a": 13.001, "b": 13.028, "c": 2.958}, "sites": [["Sc", "4g", 0.175, 0, 0], ["V", "4e", 0.25, 0.25, 0], ["V", "4i", 0, 0.3246, 0], ["Ru", "2c", 0.5, 0, 0.5], ["Ru", "2d", 0, 0, 0.5], ["Ru", "8q", 0.1054, 0.1856, 0.5], ["Ru", "8q", 0.1731, 0.3886, 0.5], ["B", "4g", 0.3757, 0, 0], ["B", "4i", 0, 0.1233, 0]], "relaxed_in": "r²SCAN", "starting_structure": "a guess, made by putting other elements into another crystal's structure, and relaxing or resizing it with learned potentials"}, "values": {"plasma_frequency_eV": 2.68, "rms_fermi_velocity_1e5_m_per_s": 2.61, "resistivity_times_mean_free_path_1e-16_ohm_m2": 19.3, "lowest_plasma_frequency_eV": 1.89, "highest_plasma_frequency_eV": 3.75, "resistivity_times_mean_free_path_along_best_axis_1e-16_ohm_m2": 10.0, "resistivity_times_mean_free_path_along_worst_axis_1e-16_ohm_m2": 38.4}, "ground_state": {"method": "r²SCAN", "program": "dft", "energy_above_hull_meV_per_atom": 0, "magnetic_order": "antiferromagnetic", "kind_of_order_is_decided_in_this_method": false}, "notes_on_the_results": {"notes": ["The plasma frequency is 3.75 eV along c, 1.98 along b and 1.89 along a, with a root mean square of 2.68. On their own k-mesh, these sums have 0.51 states per eV and atom at the Fermi level.", "The resistivity times λ is 10.0 × 10⁻¹⁶ Ω m² along c, 33.3 along b and 38.4 along a, with a harmonic mean of 19.3.", "The remaining notes are on the crystal's structure and ground state.", "The magnetic order is undecided, since the lowest states are too close to rank with confidence. DFT often gives a metal weak moments that the real one lacks, so this one's may not be real."]}, "run_times": {"this_property": ["r²SCAN single point with band energies, 9 runs (20 atoms, 360 k-points, spin-polarised): from 58 s (bands at 60 k-points) to 2.5 min (bands at 320 k-points) on 16 vCPUs (AMD EPYC), summing to 18 min.", "BoltzTraP2, band interpolation and Boltzmann transport, 4 runs (20 atoms): from 4 s (24 bands, 60 irreducible k-points) to 11 s (26 bands, 912 irreducible k-points) on 4 vCPUs (AMD EPYC), summing to 26 s.", "Together these used 4.8 vCPU-hours."]}}